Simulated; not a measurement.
{"material": "F-43m GaAs(110) on Pn-3m SiC₂N₄(110)", "family": "junctions of semiconductors and insulators", "design": {"substrate": "SiC2N4", "film": "GaAs", "fit": 1}, "method": "One abrupt interface between two stoichiometric slabs in vacuum, at 0 K, with the film strained to the substrate. Indices are on the axes of each space group's standard setting. Each crystal was relaxed beforehand in r²SCAN+rVV10 in VASP. The learned potential PET-MAD ranked its faces and endings, and with D3 chose the arrangement, and but for magnetic metals and some other magnets set the film's thinning and inner displacements and each slab's far face, which DFT holds as they are. r²SCAN+rVV10 in our DFT code (PAW, 480 eV, dipole correction) relaxed up to 6 Å on each side of the interface, and the same atoms of each slab alone, for up to three pairs of endings. The values are those of the pair with the highest work of separation less the cost of its two cuts, which is the potential's less what the bare slabs gain in DFT. Band edges are those of the unstrained bulk crystals in HSE06, plus any spin–orbit shift from r²SCAN in VASP, lined up by the atoms' potentials in each slab's middle, and followed to the interface along any field there.", "check_against_measurements": {"summary": "The valence offsets were compared with published measurements on 103 pairs, whatever face was measured, and the conduction offsets on 40, many of them derived from measured gaps. They were 0.91 and 0.93 eV off (root mean square). Half of the valence offsets were within 0.38 eV, but 19 missed by over 1 eV, and the worst by 3.9 eV. Sorted afterwards, those with a face that is said to be made neutral by a partly filled plane, or with a warning of a field, did no better than predicting no change, and those with a gap of over 6 eV were about 1.2 eV off. The work and the dipole are unchecked. About a fifth of the library was added after this comparison: most of its magnets, ordered alloys and semimetals, every crystal of over 24 atoms, and those with Pr, Nd or a noble gas.", "properties": {"valence offset": {"bar": "missed, with a mean error in a change of 0.92 eV, against a bar of 0.35 and 1.76 for predicting no change", "least_change_taken_as_resolved": "0.95 eV"}, "conduction offset": {"bar": "missed, with a mean error in a change of 0.70 eV, against a bar of 0.35 and 1.42 for predicting no change", "least_change_taken_as_resolved": "0.95 eV"}}}, "known_limit": "Our DFT code often warns that a k-mesh, which is shifted off Γ, lacks the crystal's symmetry. For 107 bulk crystals with that warning, the HSE06 gaps were within 0.1 eV of VASP's. Its effect on the slabs is untested.", "warnings": ["Nothing tests how far the two crystals would react in time, or whether this interface could be grown. Other faces, endings or oxygen contents can give very different values."], "caution": "Some of these results are doubtful; see the notes after them.", "substrate": {"formula": "SiC2N4", "space_group": "Pn-3m", "lattice_lengths_A": [6.639, 6.639, 6.639], "face": "(110)", "cells_in_the_ending": 1, "outer_planes_before_relaxing": "N, C at 1.0 Å, N at 2.0 Å (the cut goes through a plane of N₂, and leaves it partly filled, with N)", "on_the_relaxed_bare_face": "each element's outermost atom lies at a depth of 0.0 Å for N, 0.0 Å for C and 0.7 Å for Si", "hse06_gap_eV": 5.56, "r2scan_rvv10_gap_without_spin_orbit_coupling_eV": 4.79, "spin_orbit_coupling_included": false, "bare_ionisation_energy_eV": 7.16, "bare_electron_affinity_eV": 1.59}, "film": {"formula": "GaAs", "space_group": "F-43m", "lattice_lengths_A": [5.65, 5.65, 5.65], "face": "(110)", "cells_in_the_ending": 1, "outer_planes_before_relaxing": "GaAs, GaAs at 2.0 Å", "on_the_relaxed_bare_face": "each element's outermost atom lies at a depth of 0.0 Å for As and 0.7 Å for Ga", "note": "The lattice lengths are the unstrained crystal's, and the bare levels the strained film's.", "hse06_gap_eV": 1.31, "r2scan_rvv10_gap_without_spin_orbit_coupling_eV": 1.02, "spin_orbit_coupling_included": true, "bare_ionisation_energy_eV": 5.07, "bare_electron_affinity_eV": 3.77}, "fit": "3 cells of GaAs(110) on 1 of SiC₂N₄(110), with [1-1-2] along [001], in 62.3 Å² and 128 atoms; the film is strained by −4.0% and −4.0% in the plane and +2.6% along its normal", "values": {"valence_offset_eV": 2.76, "conduction_offset_eV": -1.49, "work_of_separation_J_per_m2": 0.24, "shortest_distance_across_A": 2.54, "interface_dipole_eV": 0.68, "alignment": "straddling (type I), with the lower conduction edge in GaAs and the higher valence edge in GaAs"}, "standard_errors": {}, "definitions": {"valence_offset_eV": "The film's valence edge less the substrate's.", "conduction_offset_eV": "The film's conduction edge less the substrate's.", "work_of_separation_J_per_m2": "The energy to part the interface into two relaxed slabs, with the film still strained.", "shortest_distance_across_A": "The shortest distance between an atom of the substrate and one of the film.", "interface_dipole_eV": "How far joining raises the film's levels against the substrate's, from where a common vacuum level puts them."}, "search": ["the learned potential PET-MAD, with D3's dispersion, relaxed 32 placings, and has a work of separation of 0.14 J/m² for this one", "SiC₂N₄ ends, before relaxing and in one cell of its face, in N, C at 1.0 Å, N at 2.0 Å (the cut goes through a plane of N₂, and leaves it partly filled, with N)", "GaAs ends, before relaxing and in one cell of its face, in GaAs, GaAs at 2.0 Å"], "other_endings": [], "bonding": "shortest distance across 2.54 Å (Ga–N, the film's atom first); contacts within 1.17 times their covalent radii and 0.7 Å of both atoms' shortest: none", "structure": {"cell_A": [[6.639, 0.0, 0.0], [0.0, 9.39, 0.0], [0.0, 0.0, 56.0]], "symbols": "N C N Si Si C C N N N N N N C C N N Si Si C C N N N N N N C C N N Si Si C C N N N N N N C C N N Si Si C C N N N N N C N Ga As Ga As Ga As Ga As Ga As Ga As Ga As Ga As Ga As Ga As Ga As Ga As Ga As Ga As Ga As Ga As Ga As Ga As Ga As Ga As Ga As Ga As Ga As Ga As Ga As Ga As Ga As Ga As Ga As Ga As Ga As Ga As Ga As Ga As Ga As Ga As", "substrate_atoms": 56, "positions_from_the_learned_potential_A": [[1.83, 4.97, 6.59], [1.46, 5.06, 7.7], [1.13, 5.14, 8.93], [6.59, 5.15, 10.03], [3.69, 0.44, 10.56], [4.73, 7.36, 10.16], [5.07, 2.67, 9.93], [3.88, 8.24, 10.41], [5.46, 6.46, 9.95], [4.66, 1.5, 9.81], [5.55, 3.74, 10.0], [2.43, 1.0, 11.46], [0.52, 5.23, 11.62], [1.7, 0.45, 12.29], [1.46, 4.98, 12.35], [0.97, 0.0, 13.09], [2.35, 4.69, 13.09], [0.0, 0.0, 14.46], [3.32, 4.69, 14.46], [4.98, 2.35, 14.46], [4.98, 7.04, 14.46], [4.29, 3.33, 14.46], [5.67, 1.37, 14.46], [4.29, 6.06, 14.46], [5.67, 8.02, 14.46], [2.35, 4.69, 15.83], [0.97, 0.0, 15.83], [1.66, 4.69, 16.81], [1.66, 0.0, 16.81], [0.97, 4.69, 17.79], [2.35, 0.0, 17.79], [0.0, 4.69, 19.15], [3.32, 0.0, 19.15], [4.98, 7.04, 19.15], [4.98, 2.35, 19.15], [4.29, 8.02, 19.15], [5.67, 6.06, 19.15], [4.29, 1.37, 19.15], [5.67, 3.33, 19.15], [2.33, 0.06, 20.54], [0.96, 4.67, 20.58], [1.39, 8.85, 20.99], [1.83, 4.66, 21.38], [0.43, 8.26, 21.46], [2.73, 4.76, 22.23], [6.44, 8.47, 23.02], [3.91, 3.83, 22.88], [4.54, 1.18, 22.84], [5.46, 5.82, 23.53], [3.9, 2.22, 22.66], [5.06, 0.12, 22.94], [5.15, 4.62, 23.61], [5.84, 6.94, 23.49], [0.91, 9.03, 24.1], [1.39, 0.66, 24.59], [1.9, 1.62, 25.09], [6.5, 5.75, 48.7], [4.4, 4.89, 49.41], [3.54, 5.5, 47.18], [1.27, 4.77, 47.04], [0.19, 5.53, 45.01], [4.56, 4.78, 45.05], [3.51, 5.52, 42.98], [1.26, 4.77, 42.98], [0.2, 5.52, 40.93], [4.58, 4.77, 40.93], [3.51, 5.52, 38.88], [1.26, 4.77, 38.88], [0.2, 5.52, 36.84], [4.58, 4.77, 36.84], [3.51, 5.52, 34.79], [1.26, 4.77, 34.79], [0.2, 5.52, 32.74], [4.58, 4.77, 32.74], [3.5, 5.54, 30.71], [1.24, 4.78, 30.67], [0.24, 5.48, 28.52], [4.61, 4.76, 28.72], [3.19, 5.72, 27.05], [1.11, 4.88, 26.33], [2.07, 8.88, 48.7], [6.61, 8.02, 49.41], [5.75, 8.63, 47.18], [3.48, 7.9, 47.04], [2.4, 8.65, 45.01], [0.13, 7.91, 45.05], [5.73, 8.65, 42.98], [3.47, 7.9, 42.98], [2.41, 8.65, 40.93], [0.15, 7.9, 40.93], [5.73, 8.65, 38.88], [3.47, 7.9, 38.88], [2.41, 8.65, 36.84], [0.15, 7.9, 36.84], [5.73, 8.65, 34.79], [3.47, 7.9, 34.79], [2.41, 8.65, 32.74], [0.15, 7.9, 32.74], [5.73, 8.66, 30.7], [3.46, 7.92, 30.67], [2.45, 8.66, 28.54], [0.18, 7.88, 28.68], [5.4, 8.93, 27.05], [3.35, 7.97, 26.35], [4.28, 2.62, 48.7], [2.19, 1.76, 49.41], [1.33, 2.38, 47.18], [5.69, 1.64, 47.04], [4.61, 2.4, 45.01], [2.35, 1.65, 45.05], [1.3, 2.39, 42.98], [5.68, 1.64, 42.98], [4.62, 2.39, 40.93], [2.36, 1.64, 40.93], [1.3, 2.39, 38.88], [5.68, 1.64, 38.88], [4.62, 2.39, 36.84], [2.36, 1.64, 36.84], [1.3, 2.39, 34.79], [5.68, 1.64, 34.79], [4.62, 2.39, 32.74], [2.36, 1.64, 32.74], [1.29, 2.39, 30.67], [5.66, 1.65, 30.69], [4.6, 2.37, 28.58], [2.32, 1.65, 28.64], [1.13, 2.48, 26.66], [5.46, 1.81, 26.43]], "relaxed_positions_A": [[1.83, 4.97, 6.59], [1.46, 5.06, 7.7], [1.13, 5.14, 8.93], [6.59, 5.15, 10.03], [3.69, 0.44, 10.56], [4.73, 7.36, 10.16], [5.07, 2.67, 9.93], [3.88, 8.24, 10.41], [5.46, 6.46, 9.95], [4.66, 1.5, 9.81], [5.55, 3.74, 10.0], [2.43, 1.0, 11.46], [0.52, 5.23, 11.62], [1.7, 0.45, 12.29], [1.46, 4.98, 12.35], [0.97, 0.0, 13.09], [2.35, 4.69, 13.09], [0.0, 0.0, 14.46], [3.32, 4.69, 14.46], [4.98, 2.35, 14.46], [4.98, 7.04, 14.46], [4.29, 3.33, 14.46], [5.67, 1.37, 14.46], [4.29, 6.06, 14.46], [5.67, 8.02, 14.46], [2.35, 4.69, 15.83], [0.97, 0.0, 15.83], [1.66, 4.69, 16.81], [1.66, 0.0, 16.81], [0.97, 4.69, 17.79], [2.35, 0.0, 17.79], [0.0, 4.69, 19.15], [3.32, 0.0, 19.15], [4.98, 7.04, 19.15], [4.98, 2.35, 19.15], [4.29, 8.02, 19.15], [5.67, 6.06, 19.15], [4.29, 1.37, 19.15], [5.67, 3.33, 19.15], [2.32, -0.03, 20.52], [0.96, 4.72, 20.53], [1.53, 8.67, 21.12], [1.7, 4.4, 21.41], [0.73, 8.0, 21.74], [2.46, 4.14, 22.31], [6.48, 8.41, 23.13], [3.49, 3.42, 23.41], [4.89, 1.21, 22.73], [5.1, 5.88, 23.78], [4.6, 2.39, 22.65], [5.16, 0.03, 22.75], [4.44, 4.85, 23.96], [5.77, 6.91, 23.67], [1.0, 9.58, 23.91], [1.69, 1.18, 24.01], [2.35, 2.22, 24.26], [6.7, 6.05, 48.35], [4.61, 5.19, 49.06], [3.75, 5.8, 46.83], [1.47, 5.07, 46.69], [0.4, 5.82, 44.65], [4.77, 5.08, 44.7], [3.72, 5.82, 42.63], [1.46, 5.07, 42.63], [0.4, 5.82, 40.58], [4.78, 5.07, 40.58], [3.72, 5.82, 38.53], [1.46, 5.07, 38.53], [0.4, 5.82, 36.48], [4.78, 5.07, 36.48], [3.72, 5.82, 34.43], [1.46, 5.07, 34.43], [0.4, 5.82, 32.38], [4.78, 5.07, 32.38], [3.71, 5.83, 30.37], [1.44, 5.08, 30.3], [0.43, 5.79, 28.18], [4.79, 5.06, 28.34], [3.42, 6.03, 26.64], [1.29, 5.23, 25.96], [2.28, 9.18, 48.35], [6.82, 8.32, 49.06], [5.96, 8.93, 46.83], [3.69, 8.2, 46.69], [2.61, 8.95, 44.65], [0.34, 8.21, 44.7], [5.93, 8.95, 42.63], [3.68, 8.2, 42.63], [2.62, 8.95, 40.58], [0.36, 8.2, 40.58], [5.93, 8.95, 38.53], [3.68, 8.2, 38.53], [2.62, 8.95, 36.48], [0.36, 8.2, 36.48], [5.93, 8.95, 34.43], [3.68, 8.2, 34.43], [2.62, 8.95, 32.38], [0.36, 8.2, 32.38], [5.92, 8.95, 30.37], [3.65, 8.22, 30.3], [2.65, 8.95, 28.18], [0.38, 8.19, 28.34], [5.61, 9.2, 26.7], [3.54, 8.3, 25.97], [4.49, 2.92, 48.35], [2.39, 2.06, 49.06], [1.54, 2.67, 46.83], [5.9, 1.94, 46.69], [4.82, 2.69, 44.65], [2.55, 1.95, 44.7], [1.51, 2.69, 42.63], [5.89, 1.94, 42.63], [4.83, 2.69, 40.58], [2.57, 1.94, 40.58], [1.51, 2.69, 38.53], [5.89, 1.94, 38.53], [4.83, 2.69, 36.48], [2.57, 1.94, 36.48], [1.51, 2.69, 34.43], [5.89, 1.94, 34.43], [4.83, 2.69, 32.38], [2.57, 1.94, 32.38], [1.5, 2.69, 30.34], [5.87, 1.95, 30.32], [4.84, 2.67, 28.22], [2.56, 1.95, 28.27], [1.27, 2.9, 26.46], [5.7, 2.08, 26.01]], "largest_force_eV_per_A": 0.016}, "notes_on_the_results": {"warnings": ["Alone, the slab of SiC₂N₄ has states deep in its gap, as a face that isn't fully reconstructed does. Its bare levels, the dipole and the work may therefore be far from a real surface's, and so may the line-up where the crystals hardly bond.", "The joined cell has rearranged, moving an atom of N in SiC₂N₄ by 3.7 Å, and another search could end elsewhere.", "Alone, the slab of SiC₂N₄ has rearranged, moving an atom of N by 3.4 Å, much as in the joined cell. Its bare levels are that slab's, and the work is measured against it."]}, "run_times": ["structure search with the learned potential PET-MAD and D3 (128 atoms): 549 s on 16 vCPUs (AMD EPYC).", "r²SCAN+rVV10 potentials and edges of a bulk crystal in our DFT code, 2 runs (2 to 14 atoms): 5 to 9 s each on 16 vCPUs (AMD EPYC, Intel Xeon).", "HSE06 band edges of a bulk crystal in our DFT code, 2 runs (2 to 14 atoms): 7 to 11 s each on 16 vCPUs (AMD EPYC, Intel Xeon).", "r²SCAN+rVV10 relaxation of a slab in our DFT code, 4 runs (56 to 128 atoms): 66 to 1,974 s each on 16 vCPUs (AMD EPYC).", "r²SCAN+rVV10 single point of a slab in our DFT code, 3 runs (56 to 128 atoms): 25 to 154 s each on 16 vCPUs (AMD EPYC)."]}